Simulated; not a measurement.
{"material": "P6₄22 TaSi₂(10-10) on Cmc2₁ Ag₂GeS₃(100)", "family": "metals on semiconductors and insulators", "design": {"substrate": "Ag2GeS3", "film": "TaSi2", "fit": 1}, "method": "One abrupt interface between two stoichiometric slabs in vacuum, at 0 K, with the film strained to the substrate. Indices are on the axes of each space group's standard setting. Each crystal was relaxed beforehand in r²SCAN+rVV10 in VASP. The learned potential PET-MAD ranked its faces and endings, and with D3 chose the arrangement, and but for magnetic metals and some other magnets set the film's thinning and inner displacements and each slab's far face, which DFT holds as they are. r²SCAN+rVV10 in our DFT code (PAW, 480 eV, dipole correction) relaxed up to 6 Å on each side of the interface, and the same atoms of each slab alone, for up to three pairs of endings. The values are those of the pair with the highest work of separation less the cost of its two cuts, which is the potential's less what the bare slabs gain in DFT. Band edges are those of the unstrained bulk crystals in HSE06, plus any spin–orbit shift from r²SCAN in VASP, lined up by the atoms' potentials in each slab's middle, and followed to the interface along any field there.", "check_against_measurements": {"summary": "The barriers were compared with published measurements on 249 pairs, whatever face was measured and with a pair's two barriers related by its measured gap, and were 0.45 eV off for electrons and 0.53 for holes (root mean square), with the largest misses on wide gaps. Their differences between two substrates under one metal beat predicting none, though for electrons only narrowly without the gaps of over 5 eV, but those between two metals on one substrate didn't: they were 0.44 eV off against 0.38, though 70% of those measured at 0.2 eV or more had the right sign. The works were compared with those of 62 pairs, mostly from liquid drops on ceramics or glass and then raised by 28% (the median by which the solid metals' calculated surface energies exceed their liquids' measured surface tensions), and were 0.76 J/m² too high on average, most of all on nitrides, SiC and diamond, and their differences were worse than predicting none (1.04 against 0.54 J/m²). The dipole is unchecked. Where two metals' barriers were calculated to differ by 0.65 eV or more, the measured difference was typically a third of that, so a ranking of metals is the calculation's, and may not hold in real contacts. The 25 electron barriers that were calculated at 0.6 eV or less, with 1.5 eV or more for holes, were 0.5 eV too low on average. About a fifth of the library was added after this comparison: most of its magnets, ordered alloys and semimetals, every crystal of over 24 atoms, and those with Pr, Nd or a noble gas. Eleven electron barriers with those metals, seven of them Cr's, were then 0.77 eV off, or 0.43 without Cr on BN, which was 2.2 eV too low. Three more were stopped unfinished.", "properties": {"electron barrier": {"bar": "missed, with an error in a change of substrate of 0.63 eV, against a bar of 0.40 and 1.31 for predicting no change", "least_change_taken_as_resolved": "0.65 eV"}, "hole barrier": {"bar": "missed, with an error in a change of substrate of 0.80 eV, against a bar of 0.40 and 1.71 for predicting no change", "least_change_taken_as_resolved": "0.8 eV"}}, "failed": {"a barrier's change between two metals on one substrate": "an error of 0.44 eV, against a bar of 0.40 and 0.38 for predicting no change", "work of separation": "an error in a change of 1.04 J/m², against a bar of 0.45 and 0.54 for predicting no change"}}, "warnings": ["Nothing tests whether the two crystals would react, or whether this interface could be grown. Other faces, endings or oxygen contents can give very different values."], "caution": "Some of these results are doubtful; see the notes after them.", "substrate": {"formula": "Ag2GeS3", "space_group": "Cmc2_1", "lattice_lengths_A": [11.71, 6.995, 6.43], "face": "(100)", "cells_in_the_ending": 1, "outer_planes_before_relaxing": "Ag₂S₂, Ge₂S₂ at 1.8 Å", "hse06_gap_eV": 1.62, "r2scan_rvv10_gap_without_spin_orbit_coupling_eV": 0.92, "spin_orbit_coupling_included": true, "bare_ionisation_energy_eV": 6.19, "bare_electron_affinity_eV": 4.57}, "film": {"formula": "TaSi2", "space_group": "P6_422", "lattice_lengths_A": [4.767, 4.767, 6.553], "face": "(10-10)", "cells_in_the_ending": 1, "outer_planes_before_relaxing": "Ta, Si₂ at 0.7 Å, Si at 1.3 Å, Ta₂ at 2.1 Å", "note": "The lattice lengths are the unstrained crystal's, and the bare levels the strained film's.", "bare_work_function_eV": 3.79}, "fit": "3 cells of TaSi₂(10-10) on 2 of Ag₂GeS₃(100), with [0001] along [001], in 90.0 Å² and 177 atoms; the film is strained by −1.9% and −2.2% in the plane and +1.0% along its normal", "values": {"electron_barrier_eV": 0.71, "hole_barrier_eV": 0.91, "work_of_separation_J_per_m2": 1.6, "shortest_distance_across_A": 2.27, "interface_dipole_eV": -1.49}, "standard_errors": {}, "definitions": {"electron_barrier_eV": "The substrate's conduction edge less the Fermi level.", "hole_barrier_eV": "The Fermi level less the substrate's valence edge.", "work_of_separation_J_per_m2": "The energy to part the interface into two relaxed slabs, with the film still strained.", "shortest_distance_across_A": "The shortest distance between an atom of the substrate and one of the film.", "interface_dipole_eV": "How far joining raises the film's levels against the substrate's, from where a common vacuum level puts them."}, "search": ["the learned potential PET-MAD, with D3's dispersion, relaxed 32 placings of 2 pairs of endings, and has a work of separation of 1.76 J/m² for this one", "Ag₂GeS₃ ends, before relaxing and in one cell of its face, in Ag₂S₂, Ge₂S₂ at 1.8 Å", "TaSi₂ ends, before relaxing and in one cell of its face, in Ta, Si₂ at 0.7 Å, Si at 1.3 Å, Ta₂ at 2.1 Å", "TaSi₂ is chiral, and the search may have laid it in either hand"], "other_endings": ["in the same DFT with TaSi₂ ending in Si₂, Si at 0.7 Å, Ta₂ at 1.4 Å, Si at 2.2 Å, which ranks 0.50 J/m² behind: electron barrier 0.48 eV, hole barrier 1.14 eV, dipole −0.47 eV and work of separation 1.12 J/m² (its joined cell's furthest atom, of Ag, moved 1.69 Å; less sure, for a rearranged joined cell)"], "bonding": "shortest distance across 2.27 Å (Si–S, the film's atom first); contacts within 1.17 times their covalent radii and 0.7 Å of both atoms' shortest: Si–S 2.2 per nm² at 2.27–2.44 Å, Ta–S 5.6 per nm² at 2.33–2.53 Å, Si–Ag 6.7 per nm² at 2.41–2.97 Å, Ta–Ag 4.4 per nm² at 2.96–3.03 Å", "structure": {"cell_A": [[6.43, 0.0, 0.0], [0.0, 13.99, 0.0], [0.0, 0.0, 48.0]], "symbols": "S S Ag Ag Ge Ge S S Ag Ag S S S S Ag Ag Ge Ge S S Ag Ag S S S S Ag Ag Ge Ge S S Ag Ag S S S S Ag Ag Ge Ge S S Ag Ag S S S S Ag Ag Ge Ge S S Ag Ag S S S S Ag Ag Ge Ge S S Ag Ag S S S S Ag Ag Ge Ge S S Ag Ag S S S S Ag Ag Ge Ge S S Ag Ag S S Si Si Si Ta Ta Si Si Si Ta Si Si Si Ta Ta Si Si Si Ta Si Si Si Ta Ta Si Si Si Ta Si Si Si Ta Ta Si Si Si Ta Si Si Si Ta Ta Si Si Si Ta Si Si Si Ta Ta Si Si Si Ta Si Si Si Ta Ta Si Si Si Ta Si Si Si Ta Ta Si Si Si Ta Si Si Si Ta Ta Si Si Si Ta", "substrate_atoms": 96, "positions_from_the_learned_potential_A": [[0.73, 2.04, 6.65], [3.94, 4.96, 6.64], [3.02, 2.77, 7.29], [6.22, 4.23, 7.29], [3.42, 5.89, 8.52], [0.21, 1.11, 8.53], [1.1, 6.01, 8.59], [4.32, 0.99, 8.6], [0.01, 4.48, 10.38], [3.22, 2.52, 10.37], [3.96, 4.89, 10.39], [0.74, 2.11, 10.39], [0.72, 5.64, 12.56], [3.93, 1.36, 12.56], [3.21, 5.96, 12.61], [6.42, 1.04, 12.61], [3.4, 2.38, 14.41], [0.18, 4.62, 14.41], [1.06, 2.51, 14.41], [4.28, 4.49, 14.41], [6.42, 1.04, 16.21], [3.21, 5.96, 16.21], [3.93, 1.36, 16.25], [0.72, 5.64, 16.25], [0.72, 2.14, 18.42], [3.93, 4.86, 18.42], [3.21, 2.46, 18.46], [6.42, 4.53, 18.46], [3.4, 5.87, 20.26], [0.18, 1.12, 20.26], [1.06, 6.01, 20.26], [4.28, 0.99, 20.26], [6.42, 4.53, 22.06], [3.21, 2.46, 22.06], [3.93, 4.86, 22.11], [0.72, 2.14, 22.11], [1.02, 5.48, 24.12], [3.76, 1.85, 24.6], [3.47, 5.73, 24.55], [5.87, 0.79, 24.04], [3.95, 2.74, 26.59], [0.67, 5.7, 26.27], [1.89, 3.21, 27.42], [4.83, 4.81, 26.44], [1.01, 1.12, 28.4], [4.91, 5.24, 28.9], [4.94, 1.58, 28.26], [2.38, 6.1, 28.71], [0.73, 9.04, 6.65], [3.94, 11.95, 6.64], [3.02, 9.76, 7.29], [6.22, 11.22, 7.29], [3.42, 12.88, 8.52], [0.21, 8.1, 8.53], [1.1, 13.0, 8.59], [4.32, 7.98, 8.6], [0.01, 11.47, 10.38], [3.22, 9.52, 10.37], [3.96, 11.89, 10.39], [0.74, 9.1, 10.39], [0.72, 12.63, 12.56], [3.93, 8.35, 12.56], [3.21, 12.95, 12.61], [6.42, 8.03, 12.61], [3.4, 9.37, 14.41], [0.18, 11.61, 14.41], [1.06, 9.5, 14.41], [4.28, 11.48, 14.41], [6.42, 8.03, 16.21], [3.21, 12.95, 16.21], [3.93, 8.35, 16.25], [0.72, 12.63, 16.25], [0.72, 9.13, 18.42], [3.93, 11.85, 18.42], [3.21, 9.46, 18.46], [6.42, 11.53, 18.46], [3.4, 12.87, 20.26], [0.18, 8.12, 20.26], [1.06, 13.0, 20.26], [4.28, 7.98, 20.26], [6.42, 11.53, 22.06], [3.21, 9.46, 22.06], [3.93, 11.85, 22.11], [0.72, 9.13, 22.11], [0.78, 12.79, 24.23], [3.94, 8.17, 24.23], [3.21, 13.42, 24.15], [0.02, 7.79, 24.19], [3.31, 9.51, 25.82], [0.26, 11.89, 26.23], [1.04, 9.63, 25.79], [4.32, 11.41, 25.35], [0.23, 9.13, 28.07], [4.57, 11.91, 27.88], [3.98, 9.08, 27.94], [2.24, 13.04, 27.57], [4.37, 6.99, 41.35], [0.53, 5.03, 41.36], [2.45, 8.34, 40.87], [4.62, 4.77, 40.12], [0.27, 7.24, 40.12], [2.44, 6.01, 39.52], [0.3, 4.93, 38.69], [4.59, 7.09, 38.69], [2.44, 3.68, 38.05], [4.58, 4.88, 37.41], [0.32, 7.14, 37.41], [2.45, 6.01, 36.78], [4.6, 7.17, 36.0], [0.29, 4.84, 36.01], [2.44, 3.67, 35.26], [0.31, 7.23, 34.61], [4.58, 4.79, 34.59], [2.44, 6.01, 33.98], [4.58, 7.22, 33.3], [0.29, 4.78, 33.29], [2.47, 8.36, 32.63], [4.56, 4.83, 31.86], [0.33, 7.17, 31.99], [2.43, 6.05, 31.14], [0.29, 4.82, 30.58], [4.65, 7.24, 30.66], [2.37, 3.83, 29.79], [4.37, 11.65, 41.35], [0.53, 9.7, 41.36], [2.45, 13.0, 40.87], [4.62, 9.44, 40.12], [0.27, 11.91, 40.12], [2.44, 10.67, 39.52], [0.3, 9.59, 38.69], [4.59, 11.75, 38.69], [2.44, 8.34, 38.05], [4.58, 9.54, 37.41], [0.32, 11.8, 37.41], [2.45, 10.67, 36.78], [4.6, 11.84, 36.0], [0.29, 9.51, 36.01], [2.45, 8.35, 35.27], [0.3, 11.89, 34.6], [4.6, 9.46, 34.59], [2.46, 10.68, 33.95], [4.59, 11.89, 33.27], [0.33, 9.45, 33.3], [2.45, 13.0, 32.66], [4.62, 9.54, 31.92], [0.32, 11.8, 31.92], [2.48, 10.67, 30.99], [0.36, 9.4, 30.49], [4.72, 11.94, 30.4], [2.55, 8.26, 29.79], [4.37, 2.33, 41.35], [0.53, 0.37, 41.36], [2.45, 3.68, 40.87], [4.62, 0.11, 40.12], [0.27, 2.58, 40.12], [2.44, 1.34, 39.52], [0.3, 0.27, 38.69], [4.59, 2.42, 38.69], [2.44, 13.0, 38.05], [4.58, 0.22, 37.41], [0.32, 2.47, 37.41], [2.45, 1.34, 36.78], [4.6, 2.51, 36.0], [0.29, 0.18, 36.01], [2.45, 13.01, 35.27], [0.29, 2.56, 34.57], [4.59, 0.12, 34.59], [2.45, 1.35, 33.94], [4.57, 2.57, 33.26], [0.31, 0.13, 33.29], [2.42, 3.67, 32.62], [4.57, 0.2, 31.92], [0.28, 2.49, 31.88], [2.43, 1.37, 30.97], [0.3, 0.08, 30.62], [4.54, 2.47, 30.34], [2.49, 13.01, 29.88]], "relaxed_positions_A": [[0.73, 2.04, 6.65], [3.94, 4.96, 6.64], [3.02, 2.77, 7.29], [6.22, 4.23, 7.29], [3.42, 5.89, 8.52], [0.21, 1.11, 8.53], [1.1, 6.01, 8.59], [4.32, 0.99, 8.6], [0.01, 4.48, 10.38], [3.22, 2.52, 10.37], [3.96, 4.89, 10.39], [0.74, 2.11, 10.39], [0.72, 5.64, 12.56], [3.93, 1.36, 12.56], [3.21, 5.96, 12.61], [6.42, 1.04, 12.61], [3.4, 2.38, 14.41], [0.18, 4.62, 14.41], [1.06, 2.51, 14.41], [4.28, 4.49, 14.41], [6.42, 1.04, 16.21], [3.21, 5.96, 16.21], [3.93, 1.36, 16.25], [0.72, 5.64, 16.25], [0.72, 2.14, 18.42], [3.93, 4.86, 18.42], [3.21, 2.46, 18.46], [6.42, 4.53, 18.46], [3.4, 5.87, 20.26], [0.18, 1.12, 20.26], [1.06, 6.01, 20.26], [4.28, 0.99, 20.26], [6.42, 4.53, 22.06], [3.21, 2.46, 22.06], [3.93, 4.86, 22.11], [0.72, 2.14, 22.11], [1.02, 5.46, 24.16], [3.77, 1.87, 24.58], [3.46, 5.78, 24.54], [5.88, 0.79, 24.06], [3.89, 2.75, 26.57], [0.7, 5.51, 26.33], [1.8, 3.22, 27.38], [4.77, 4.81, 26.43], [0.96, 1.1, 28.39], [4.87, 5.23, 28.9], [4.88, 1.58, 28.26], [2.31, 6.12, 28.68], [0.73, 9.04, 6.65], [3.94, 11.95, 6.64], [3.02, 9.76, 7.29], [6.22, 11.22, 7.29], [3.42, 12.88, 8.52], [0.21, 8.1, 8.53], [1.1, 13.0, 8.59], [4.32, 7.98, 8.6], [0.01, 11.47, 10.38], [3.22, 9.52, 10.37], [3.96, 11.89, 10.39], [0.74, 9.1, 10.39], [0.72, 12.63, 12.56], [3.93, 8.35, 12.56], [3.21, 12.95, 12.61], [6.42, 8.03, 12.61], [3.4, 9.37, 14.41], [0.18, 11.61, 14.41], [1.06, 9.5, 14.41], [4.28, 11.48, 14.41], [6.42, 8.03, 16.21], [3.21, 12.95, 16.21], [3.93, 8.35, 16.25], [0.72, 12.63, 16.25], [0.72, 9.13, 18.42], [3.93, 11.85, 18.42], [3.21, 9.46, 18.46], [6.42, 11.53, 18.46], [3.4, 12.87, 20.26], [0.18, 8.12, 20.26], [1.06, 13.0, 20.26], [4.28, 7.98, 20.26], [6.42, 11.53, 22.06], [3.21, 9.46, 22.06], [3.93, 11.85, 22.11], [0.72, 9.13, 22.11], [0.79, 12.8, 24.21], [3.98, 8.21, 24.23], [3.22, 13.45, 24.09], [0.06, 7.76, 24.22], [3.33, 9.54, 25.83], [0.27, 11.91, 26.22], [1.06, 9.64, 25.76], [4.31, 11.46, 25.34], [0.27, 9.14, 28.04], [4.55, 11.92, 27.9], [4.03, 9.13, 27.93], [2.26, 13.04, 27.53], [4.37, 6.99, 41.41], [0.53, 5.03, 41.42], [2.45, 8.34, 40.93], [4.62, 4.77, 40.18], [0.28, 7.24, 40.18], [2.45, 6.0, 39.58], [0.31, 4.93, 38.75], [4.59, 7.09, 38.75], [2.45, 3.68, 38.11], [4.58, 4.88, 37.47], [0.32, 7.14, 37.47], [2.45, 6.01, 36.84], [4.61, 7.17, 36.06], [0.29, 4.84, 36.07], [2.44, 3.67, 35.28], [0.3, 7.23, 34.64], [4.59, 4.79, 34.62], [2.45, 6.0, 33.99], [4.59, 7.23, 33.31], [0.29, 4.78, 33.3], [2.49, 8.35, 32.66], [4.55, 4.81, 31.84], [0.34, 7.17, 31.99], [2.45, 6.06, 31.12], [0.29, 4.82, 30.57], [4.7, 7.27, 30.57], [2.35, 3.84, 29.77], [4.37, 11.65, 41.41], [0.53, 9.7, 41.42], [2.45, 13.0, 40.93], [4.62, 9.44, 40.18], [0.28, 11.91, 40.18], [2.45, 10.67, 39.58], [0.31, 9.59, 38.75], [4.59, 11.75, 38.75], [2.45, 8.34, 38.11], [4.58, 9.54, 37.47], [0.32, 11.8, 37.47], [2.45, 10.67, 36.84], [4.61, 11.84, 36.06], [0.29, 9.51, 36.07], [2.45, 8.35, 35.29], [0.3, 11.88, 34.64], [4.61, 9.45, 34.62], [2.46, 10.68, 33.96], [4.59, 11.92, 33.31], [0.34, 9.44, 33.33], [2.45, 13.0, 32.68], [4.64, 9.55, 31.92], [0.32, 11.77, 31.93], [2.48, 10.68, 31.0], [0.37, 9.36, 30.44], [4.73, 12.03, 30.38], [2.57, 8.27, 29.81], [4.37, 2.32, 41.41], [0.53, 0.37, 41.42], [2.45, 3.68, 40.93], [4.62, 0.11, 40.18], [0.28, 2.58, 40.18], [2.45, 1.34, 39.58], [0.31, 0.27, 38.75], [4.59, 2.42, 38.75], [2.45, 13.0, 38.11], [4.58, 0.21, 37.47], [0.32, 2.47, 37.47], [2.45, 1.34, 36.84], [4.61, 2.51, 36.06], [0.29, 0.18, 36.07], [2.45, 13.0, 35.29], [0.29, 2.56, 34.61], [4.59, 0.13, 34.63], [2.44, 1.34, 33.97], [4.56, 2.58, 33.3], [0.31, 0.1, 33.32], [2.42, 3.66, 32.64], [4.57, 0.24, 31.93], [0.26, 2.45, 31.87], [2.42, 1.37, 30.97], [0.3, 0.01, 30.6], [4.48, 2.5, 30.3], [2.48, 13.01, 29.84]], "largest_force_eV_per_A": 0.059}, "notes_on_the_results": {"known_limit": "The crystals have begun to react or mix, which the values include, where atoms have lost at least half of their shortest bonds to their own crystal and are bonded to the other: 1 S of Ag₂GeS₃ (from Ge to Si). Against measurements of liquid metals on crystals with a gap, this method's works of separation did worse than predicting no change. They are those of ideal, clean faces, and can be many times the measured ones, above all on diamond, SiC and nitrides.", "warnings": ["The joined cell has rearranged, moving an atom of Ag in Ag₂GeS₃ by 2.1 Å, and another search could end elsewhere."]}, "run_times": ["structure search with the learned potential PET-MAD and D3 (177 atoms): 467 s on 16 vCPUs (AMD EPYC).", "r²SCAN+rVV10 potentials and edges of a bulk crystal in our DFT code (12 atoms): 7 s on 16 vCPUs (AMD EPYC).", "HSE06 band edges of a bulk crystal in our DFT code (12 atoms): 14 s on 16 vCPUs (AMD EPYC).", "r²SCAN+rVV10 relaxation of a slab in our DFT code, 5 runs (81 to 177 atoms): 118 to 899 s each on 16 vCPUs (AMD EPYC, Intel Xeon).", "r²SCAN+rVV10 single point of a slab in our DFT code, 5 runs (81 to 177 atoms): 39 to 873 s each on 16 vCPUs (AMD EPYC, Intel Xeon)."]}